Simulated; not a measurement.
{"property": "how strain changes a point defect's energies", "host": "wurtzite ZnO", "formula": "ZnO", "defect": "In on a site of Zn paired with Li on a site of Zn", "symbol": "In_Zn–Li_Zn", "method": "Plane-wave PAW DFT, in a supercell of 140 sites with one k-point away from Γ, Gaussian smearing of 0.01 eV and no symmetry, at 0 K and without vibrations, dispersion or spin–orbit coupling. Each charge starts from its own lowest site, structure and spin, which a search of many sites, rebonded shapes and random moves had found in r²SCAN and HSE06, without strain and with an older build. HSE06 relaxed the atoms to 0.005 eV/Å without strain, and to 0.01 at each strain of the series. DD-r²SCAN and r²SCAN each moved the atoms again, without strain. Each method has its own lattice and elastic constants, and its cutoff's middle is 510 eV in HSE06, 570 eV in DD-r²SCAN and 570 eV in r²SCAN. DD-r²SCAN is a dielectric-dependent global hybrid on r²SCAN, whose 23.1% of exact exchange is the inverse of r²SCAN's optical permittivity. Each relaxed cell was searched for lower electronic states. A strained one starts from the unstrained structure and magnetic order, so another form may come lower under strain. Dipoles come from the stress less the perfect supercell's, averaged over the defect's own symmetry.", "known_error": "Against measurements, and as a share of their mean size, HSE06 missed the volumes of 12 dopants in Si, Ge, GaAs and diamond by 20% on average, the pressure shifts of 16 levels in Si, Ge, GaAs and InP by 19%, and the traceless dipoles of 6 defects in Si and diamond by 26%, with every clear sign right. Most of those levels' shifts are largely the band's own. No other host was checked, and so no oxide or nitride.", "definitions": "Strain and stress are positive in tension. The conventional cell's a lies along x and its b in the plane of x and y, and tensors are listed as xx, yy, zz, yz, xz and xy. The elastic dipole is minus the formation energy's slope in the strain, with the atoms' chemical potentials fixed. The relaxation volume is that energy's slope in the pressure, where 1 Å³ is 6.24 meV/GPa. It's the crystal's change of volume at a fixed number of sites. An atom's listed neighbours are only its nearest, and may leave out bonds that are over about a tenth longer. Under biaxial strain the crystal is a film on the named plane with a free face, and under uniaxial stress a bar along the named direction with free sides, both by linear elasticity. Slopes are for the printed orientation under each equivalent plane or direction. The series takes at each sign the one that lowers the energy most, as if the defect could turn. The values hold only for the printed form and its copies under the host's symmetry. Any form on an unlike site or along an unlike bond (basal instead of along c, or the reverse) wasn't strained, though it can lie close in energy and have slopes of the other sign.", "notes": [], "host_crystal": {"space_group": "P6_3mc", "a_b_c_Å": {"HSE06": [3.249, 3.249, 5.221], "DD-r²SCAN": [3.226, 3.226, 5.176], "r²SCAN": [3.236, 3.236, 5.211]}, "volume_per_atom_Å3": {"HSE06": 11.94, "DD-r²SCAN": 11.66, "r²SCAN": 11.81}, "bulk_modulus_GPa": {"HSE06": 145, "DD-r²SCAN": 158, "r²SCAN": 150}, "elastic_constants_in_HSE06_GPa": {"C11": 213, "C12": 121, "C13": 105, "C33": 219, "C44": 43, "C66": 46}, "band_gap_eV": {"HSE06": 2.52, "DD-r²SCAN": 3.41, "r²SCAN": 1.26}, "gap_under_pressure_meV_per_GPa": {"HSE06": 16.1, "DD-r²SCAN": 15.4, "r²SCAN": 10.3}}, "states": [{"charge": 0, "net_spin_μB": 0, "structure_in_HSE06": {"point_group_within_0.1_Å": "m", "in_words": "One In has 4 O at 2.02 to 2.09 Å, and lies on a site of Zn, which in the perfect crystal has 4 neighbours at a mean 1.98 Å. One Li has 4 O at 1.95 to 2.03 Å, and lies on a site of Zn, which in the perfect crystal has 4 neighbours at a mean 1.98 Å.", "nearest_atoms_Å": ["In 0.82 -0.48 1.27", "Li -0.82 0.48 -1.27", "O -0.78 2.34 -1.85", "O -2.41 -0.50 -1.85", "O -0.86 0.50 0.75", "O 0.87 -0.50 -1.76", "O 2.55 0.49 0.73", "O 0.85 -2.46 0.74", "O 0.86 -0.50 3.37"]}, "Bader_charges_and_volumes_in_HSE06": "In +1.86 e and 13.7 Å³; Li +0.89 e and 3.1 Å³; the perfect host's O -1.31 e and 13.4 Å³; the perfect host's Zn +1.31 e and 10.4 Å³", "elastic_dipole_eV": {"HSE06": [3.8, 3.7, 1.7, 0.1, -0.2, -0.1], "DD-r²SCAN": [4.1, 4.0, 1.5, 0.2, -0.3, -0.1], "r²SCAN": [4.0, 3.9, 1.7, 0.1, -0.3, -0.1]}, "relaxation_volume_Å3": {"HSE06": 3.4, "DD-r²SCAN": 3.2, "r²SCAN": 3.4}, "slopes_of_the_formation_energy": {"meV_per_%_of_biaxial_strain": {"(0 0 1)": {"HSE06": -59, "DD-r²SCAN": -66, "r²SCAN": -62}}, "meV_per_%_of_strain_under_uniaxial_stress": {"[1 0 0], [0 1 0]": {"HSE06": -18, "DD-r²SCAN": -19, "r²SCAN": -17}, "[1 1 0]": {"HSE06": -15, "DD-r²SCAN": -16, "r²SCAN": -14}}}}], "agreement_of_the_methods": "Each of the defect's volumes and slopes has 3 methods. Of the 4 that aren't close to zero, they agree on every sign, and their range is a median 10% of the largest size.", "series_in_HSE06": {"hydrostatic_pressure": {"volume_change_%": [-1.5, 0.0, 1.5], "pressure_GPa": [2.25, 0.0, -2.1], "band_gap_eV": [2.559, 2.524, 2.489], "charge_0": {"change_in_formation_energy_meV": [43, 0, -49], "mean_distance_from_In_to_its_4_nearest_O_Å": [2.048, 2.054, 2.06], "mean_distance_from_Li_to_its_4_nearest_O_Å": [1.964, 1.986, 2.008]}}, "biaxial_strain_on_(0 0 1)": {"strain_%": [-2.0, -1.0, 0.0, 1.0, 2.0], "stress_GPa": [-4.88, -2.39, 0.0, 2.27, 4.43], "volume_change_per_unit_strain": 1.04, "band_gap_eV": [2.508, 2.519, 2.524, 2.523, 2.516], "charge_0": {"change_in_formation_energy_meV": [98, 54, 0, -65, -143], "mean_distance_from_In_to_its_4_nearest_O_Å": [2.043, 2.048, 2.054, 2.061, 2.069], "mean_distance_from_Li_to_its_4_nearest_O_Å": [1.956, 1.97, 1.986, 2.003, 2.021]}}, "uniaxial_stress_along_[1 0 0]_unless_another_is_named": {"strain_%": [-1.0, 0.0, 1.0], "stress_GPa": [-1.33, 0.0, 1.3], "volume_change_per_unit_strain": 0.29, "band_gap_eV": [2.506, 2.524, 2.507], "charge_0": {"direction": ["[1 1 0]", null, "[1 0 0]"], "change_in_formation_energy_meV": [14, 0, -19], "mean_distance_from_In_to_its_4_nearest_O_Å": [2.053, 2.054, 2.056], "mean_distance_from_Li_to_its_4_nearest_O_Å": [1.981, 1.986, 1.991]}}}, "run_times": ["HSE06 relaxation and search for lower states of the perfect supercell, in the DFT code (140 atoms): 24 s on one H200.", "HSE06 relaxation and search for lower states, in the DFT code (140 atoms): 46 s on one H100.", "HSE06 relaxations and searches for lower states under strain of the perfect supercell, in the DFT code (140 atoms): 40 s on one H100.", "HSE06 relaxations and searches for lower states under strain of the perfect supercell, in the DFT code, 3 runs (140 atoms): 40 to 72 s each on one H200.", "HSE06 relaxations and searches for lower states under strain, in the DFT code (140 atoms): 168 s on one H100.", "DD-r²SCAN relaxation and search for lower states of the perfect supercell, in the DFT code (140 atoms): 31 s on one H200.", "DD-r²SCAN relaxation and search for lower states, in the DFT code (140 atoms): 37 s on one H100.", "r²SCAN relaxation and search for lower states of the perfect supercell, in the DFT code (140 atoms): 112 s on 8 vCPUs (AMD EPYC).", "r²SCAN relaxation and search for lower states, in the DFT code (140 atoms): 187 s on 8 vCPUs (AMD EPYC 9755)."]}